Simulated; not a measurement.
{"what": "One Ar atom of 75 eV hits bare Si(100), with buckled dimers (p(2×2)), along the normal, as an ion from a plasma would", "aimed_at": "a point 0.1 Å from the middle of the widest gap between the top atoms", "series": "Other records change one of the energy, the projectile, the angle, the aim and the surface.", "method": "Born–Oppenheimer dynamics on r²SCAN forces from plane-wave PAW DFT in VASP, at a cutoff of 400 eV, with the PAW files Si_GW, H_GW and Ar_GW, the Γ point, Gaussian smearing of 0.08 eV and no dipole correction. Our script moved the atoms by velocity Verlet, with a varying time step. The slab was relaxed in r²SCAN, to forces of 0.04 eV/Å, and starts at rest, with no thermal or zero-point motion. The Ar arrives as a neutral atom with 75 eV far from the surface, and stands for an ion that has been neutralised on its way in. The atoms at the slab's back are on weak springs, with friction and a mass of at least 16 daltons, so that they take up the shock as a deep solid would. Atoms over 6.1 Å to the side of the first contact have a weaker friction, which takes up what would have spread sideways, unless the projectile has touched them or they're off their sites. Spin-polarised states are tried as atoms come loose. They're also tried every 70 steps while a bond is broken. If a trial's state is lower, and the atom or group that gains the moment is loose, that gets the difference back as motion, having been pulled back by too high a state. Otherwise the difference is lost. Whatever comes clear of the slab is taken out of the cell, and its energy is corrected for the rest of its way by calculating it and the slab apart. The run ends 60 fs after the last atom had 1 eV or was on its way out, or at a limit of time or steps. It goes on for up to 510 fs after the hardest collision while a halogen, or a projectile heavier than He, is driven in and most of the energy is potential, since it may then rebound. If a bond has changed, an atom other than H is over 2 Å from its place, or the slab has gained or lost an atom, it's then relaxed with its back held, which is a sudden quench.", "surface": "The slab was cut from the bulk crystal, with 7 atomic layers and an H-capped back. The lowest 2 layers and their H are held. The p(2×2) buckling stands in for the real face's closely related c(4×2). For this impact it was repeated sideways, to 2 times the area and thickened by 2.7 Å of its crystal. The cell is Si₁₄₄H₃₂, over 236 Å², and 11.9 Å thick. Here only 64 atoms count as its back, and the rest are free.", "known_errors": "This is one trajectory, and no yield or mean. The first collision changes smoothly with the aim and the energy, but what leaves and what damage stays can change wholly with a shift of a few tenths of an Å, as a real surface's vibrations would bring. The surface is undamaged, where one under a plasma is soon disordered. The electrons stay in their ground state, so an ion's neutralisation energy and any heating of the electrons are left out. Along the part of its path that lies no more than 1 Å outside the slab, Lindhard and Scharff's formula puts the projectile's loss to them at 2.2 eV (3% of its energy), which is only a rough guide for so slow an atom. The usual cells' sizes and frictions were tested with the learned potential NEP89 and a ZBL repulsion, on 780 impacts of Ar at 25 to 75 eV on 13 surfaces, against cells of about 800 to 1,500 atoms, which for the amorphous ones were wider but no deeper. The projectile's fate was the same in 97%, and the energy that it kept differed by a mean 0.4% of the impact's. Where either cell lost an atom off its top, both lost as many in about 70%. The counts of broken bonds differed by 28% of their mean. This sort of impact hasn't been checked against measurements.", "depths": "Depths count down from the host's top, which is the highest atom of its own elements in the slab at rest, outside any loose molecule, and are negative above that. Bonds are judged by distance.", "first_atoms_near_the_line_of_flight_in_r²SCAN": [{"atom": "Si", "depth_Å": 1.45, "off_the_line_by_Å": 2.0, "bonded_to": "4 Si", "its_shortest_bond_Å": 2.33}, {"atom": "Si", "depth_Å": 2.67, "off_the_line_by_Å": 0.1, "bonded_to": "4 Si", "its_shortest_bond_Å": 2.38}, {"atom": "Si", "depth_Å": 4.08, "off_the_line_by_Å": 1.83, "bonded_to": "4 Si", "its_shortest_bond_Å": 2.37}, {"atom": "Si", "depth_Å": 6.91, "off_the_line_by_Å": 1.85, "bonded_to": "4 Si", "its_shortest_bond_Å": 2.34}], "outcome_in_r²SCAN": "The Ar is reflected, and keeps 0.89 eV (1.2% of its energy). Knocked out through the back: Si. The impact reaches the slab's back, so the slab wasn't relaxed.", "the_trajectory_in_r²SCAN": {"fs": 686, "steps": 319, "the_projectile's_greatest_depth_Å": 4.2, "its_closest_approaches_Å": {"Si": 1.27}, "falls_to_a_lower_electronic_state": ["0.10 eV at 51 fs", "0.20 eV at 76 fs, of which 0.19 went back into motion"], "what_came_clear": [{"what": "Si", "through": "the back", "clear_after_fs": 82, "from_depths_Å": [8.3], "kinetic_energy_far_away_eV": 48.41, "degrees_from_the_normal": 6, "cost_of_the_rest_of_its_way_when_taken_out_eV": 0.06}, {"what": "Ar", "through": "the top", "clear_after_fs": 626, "kinetic_energy_far_away_eV": 0.89, "degrees_from_the_normal": 7, "turned_by_degrees": 173, "cost_of_the_rest_of_its_way_when_taken_out_eV": 0.03}], "greatest_kinetic_energy_of_one_of_the_slab's_atoms_eV": {"Si": {"in_the_trajectory": 61.0, "from_a_head-on_collision_of_two_free_atoms": 72.72}}, "where_the_energy_is_at_the_end_eV": {"the_motion_of_all_that_left": 49.29, "the_motion_of_all_that_stayed": 2.66, "potential_energy": 10.48, "taken_up_by_friction": 12.51, "lost_in_changes_of_electronic_state": 0.16, "lost_by_the_total's_error": -0.1}, "some_steps": {"columns": ["fs", "the projectile's depth, Å", "its kinetic energy, eV", "its nearest atom, Å", "the slab's kinetic energy, eV", "the potential energy, eV"], "rows": [[0.7, -2.17, 75.03, "Si 3.79", 0.0, -0.02], [4.1, -1.52, 74.98, "Si 3.46", 0.0, 0.05], [7.5, -0.87, 74.67, "Si 3.06", 0.0, 0.38], [10.9, -0.22, 73.5, "Si 2.61", 0.01, 1.57], [14.4, 0.43, 69.81, "Si 2.25", 0.06, 5.22], [18.0, 1.07, 61.06, "Si 1.64", 0.61, 13.34], [22.2, 1.67, 19.15, "Si 1.27", 22.07, 34.15], [23.1, 1.75, 11.55, "Si 1.31", 34.27, 29.31], [141.1, 4.08, 0.37, "Si 3.05", 4.37, 19.14], [290.4, 2.52, 0.53, "Si 2.78", 3.54, 15.1], [494.4, -0.01, 0.59, "Si 3.18", 3.24, 12.17], [623.4, -2.51, 0.92, "Si 4.15", 2.75, 10.94], [665.4, null, null, null, 2.78, 10.55]]}}, "the_hardest_collision": {"about": "The step with the greatest force on the projectile, before anything had left. Its potential energy counts from the slab at rest and the projectile far away, and is a single point in each method on r²SCAN's structures. ", "fs": 22.2, "depth_Å": 1.67, "nearest_atom": "Si", "distance_Å": 1.27, "r²SCAN_force_eV_per_Å": 113.8, "the_projectile's_kinetic_energy_eV": 19.15, "potential_energy_eV": {"r²SCAN": 34.15, "r²SCAN+rVV10": 33.96, "PBEsol": 32.82, "RPBE": 34.6}, "the_methods'_spread": "1.78 eV, which is 2% of the impact's energy"}, "starting_structure": {"about": "36 atoms at and beneath the first contact, relaxed in r²SCAN. All places are in Cartesian Å, with x and y from the aim, and z from the host's top. The line of flight crosses x = y = 0 at z = -0.01.", "cell": [[10.872, 10.872, 0.0], [-10.872, 10.872, 0.0], [0.0, 0.0, 25.9]], "r²SCAN_gap_on_these_k-points_eV": 0.43, "atoms": ["Si -3.27 0.42 0.00", "Si 2.17 -5.02 0.00", "Si 3.07 -0.48 -0.01", "Si 4.63 -2.05 -0.70", "Si -0.80 3.39 -0.71", "Si 0.61 -3.46 -0.71", "Si -4.83 1.98 -0.71", "Si -1.60 1.33 -1.43", "Si 3.83 -4.11 -1.43", "Si -4.18 -1.24 -1.43", "Si 1.26 4.20 -1.44", "Si 1.42 -1.40 -1.45", "Si 3.99 1.17 -1.45", "Si -1.45 -4.27 -1.45", "Si -4.01 4.04 -1.45", "Si -2.81 -2.75 -2.67", "Si -0.09 -0.04 -2.67", "Si 2.62 2.69 -2.68", "Si 2.63 -2.76 -2.98", "Si -2.80 2.68 -2.98", "Si 5.35 -0.04 -2.98", "Si -0.09 5.40 -2.98", "Si -0.09 -5.47 -2.98", "Si -5.53 -0.04 -2.98", "Si 1.25 1.34 -4.08", "Si -1.43 -1.42 -4.08", "Si 3.97 -1.37 -4.31", "Si -1.47 4.06 -4.31", "Si 1.29 -4.13 -4.31", "Si -4.15 1.30 -4.31", "Si 2.57 0.02 -5.55", "Si -0.07 2.66 -5.55", "Si -0.11 -2.74 -5.55", "Si -2.75 -0.09 -5.55", "Si -1.43 1.30 -6.90", "Si 1.25 -1.37 -6.91"]}, "run_times": ["r²SCAN relaxation in VASP (176 atoms): 1,310 s on 32 vCPUs (Intel Xeon).", "single points of a free atom or molecule in VASP, in several spin states (r²SCAN), 2 runs (1 atoms): 32 to 36 s each on 16 vCPUs (AMD EPYC, Intel Xeon).", "a leg of a r²SCAN trajectory in VASP, 8 runs (177 atoms): 6,307 to 7,526 s each on 32 vCPUs (AMD EPYC, Intel Xeon).", "single points in VASP (r²SCAN, r²SCAN+rVV10, PBEsol, RPBE), 2 runs (176 to 177 atoms): 286 to 781 s each on 32 vCPUs (AMD EPYC).", "single points of a free atom or molecule in VASP, in several spin states (r²SCAN, r²SCAN+rVV10, PBEsol, RPBE) (1 atoms): 54 s on 16 vCPUs (AMD EPYC).", "r²SCAN single point in VASP, with Bader's charges by critic2 (176 atoms): 283 s on 32 vCPUs (AMD EPYC)."]}